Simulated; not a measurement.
{"formula": "Zr5TiRh6", "space_group": "C2/m", "property": "plasma frequency and Fermi velocity", "method": {"name": "r²SCAN", "program": "The DFT code and BoltzTraP2 26.3.1", "known_error": "In our tests on 28 metals, its plasma frequencies missed the measured ones by 13% in the median and were mostly too high, most of all in the magnets Fe and FeSn, at 1.7 and 2.6 times the measured."}, "notes": ["BoltzTraP2 interpolated the bands from 5878 irreducible k-points. The sums over the Fermi surface are at 300 K, without spin–orbit coupling. The plasma frequency is Drude's, unscreened. All electrons are taken to have one mean free path λ, which isn't calculated. Correlations that make electrons heavier are left out."], "structure": {"cell": {"a": 15.313, "b": 4.324, "c": 6.497, "beta": 102.24}, "sites": [["Zr", "2a", 0, 0, 0], ["Zr", "4i", 0.324, 0, 0.9116], ["Zr", "4i", 0.3268, 0, 0.4137], ["Ti", "2c", 0, 0, 0.5], ["Rh", "4i", 0.141, 0, 0.3253], ["Rh", "4i", 0.1414, 0, 0.816], ["Rh", "4i", 0.4997, 0, 0.2651]], "relaxed_in": "r²SCAN", "starting_structure": "a guess, made by putting other elements into another crystal's structure, and relaxing or resizing it with learned potentials"}, "values": {"plasma_frequency_eV": 3.53, "rms_fermi_velocity_1e5_m_per_s": 4.56, "resistivity_times_mean_free_path_1e-16_ohm_m2": 18.9, "lowest_plasma_frequency_eV": 2.35, "highest_plasma_frequency_eV": 4.3, "resistivity_times_mean_free_path_along_best_axis_1e-16_ohm_m2": 12.8, "resistivity_times_mean_free_path_along_worst_axis_1e-16_ohm_m2": 40.6}, "ground_state": {"method": "r²SCAN", "program": "dft", "energy_above_hull_meV_per_atom": 0, "magnetic_order": "none"}, "notes_on_the_results": {"notes": ["The plasma frequency is 4.30 eV along c, 3.67 along b and 2.35 normal to the bc plane, with a root mean square of 3.53. On their own k-mesh, these sums have 0.40 states per eV and atom at the Fermi level.", "The resistivity times λ is 12.8 × 10⁻¹⁶ Ω m² along c, 17.9 along b and 40.6 normal to the bc plane, with a harmonic mean of 18.9."]}, "run_times": {"this_property": ["r²SCAN single point with band energies, 17 runs (12 atoms, 225 k-points): from 13 s (bands at 112 k-points) to 52 s (bands at 839 k-points) on 16 vCPUs (AMD EPYC), summing to 9.2 min.", "BoltzTraP2, band interpolation and Boltzmann transport, 4 runs (12 atoms, 8 bands): from 3 s (112 irreducible k-points) to 20 s (2,093 irreducible k-points) on 4 vCPUs, summing to 31 s.", "BoltzTraP2, band interpolation and Boltzmann transport (12 atoms, 8 bands, 5,878 irreducible k-points): 69 s on 32 vCPUs (AMD EPYC).", "Together these used 3.1 vCPU-hours."]}}